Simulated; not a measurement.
{"series": "Local modes of Se_Si–Cl_i in silicon, by charge", "what_changes": "the charge", "about": "These values are gathered from the members' own records, and the series may have further members that aren't given here. A pair of members is compared in the methods that have both. The methods disagree on it if two put it in opposite orders, each by more than any stated margin, and it's otherwise too close to tell if one is within that margin. Signs are counted likewise. A percentage is null where the mean size is within the margin. Agreement between methods doesn't show that they're right.", "quantities": [{"quantity": "the harmonic wavenumber of the highest local vibrational mode of the defect's light atoms and their neighbours, in cm⁻¹", "methods_and_checks": ["Plane-wave PAW DFT in VASP, by finite displacements, in cells of 64 to 224 sites. Each method relaxes the defect itself, on one fixed lattice. A mode counts as local only outside the host's phonon bands, so a defect with none may still vibrate faster than one whose mode lies in a gap between them. Another method's value is for the mode that is highest in r²SCAN, though it may not be that method's own highest. It's r²SCAN's value times their ratio, which may be from a smaller cell or fewer k-points. A small v is a vacancy. For modes of heavier atoms, r²SCAN passed a check against 45 measured lines in semiconductors, with none in an oxide. It found no mode for one. Its harmonic values of the rest were 2.0% off on average and 9% at worst, and its changes between defects in one host were 8% off, with the right sign in 269 of the 270 that were over 3%. HSE06 was about 2% off, and PBEsol and RPBE 3 to 4% too low."], "members": [{"member": "0", "note": "In r²SCAN it lies 8% above the host's phonon bands. The light atom with the largest share is Cl (45%), which is nearest to Si at 2.05 Å. A small gap between its levels may soften it.", "r²SCAN": 559.0, "HSE06": 564.0, "PBEsol": 527.0, "RPBE": 535.0}, {"member": "+1", "note": "In r²SCAN it lies 8% above the host's phonon bands. The light atom with the largest share is Cl (46%), which is nearest to Si at 2.05 Å.", "r²SCAN": 559.0, "HSE06": 563.0, "PBEsol": 528.0, "RPBE": 536.0}], "agreement": {"margin": 10.0, "all methods": {"on_each_member's_sign": {"agree": 2, "disagree": 0}, "on_each_pair's_order": {"agree": 0, "disagree": 0, "too_close_to_tell": 1}}, "HSE06 against r²SCAN": {"on_each_member's_sign": {"agree": 2, "disagree": 0}, "on_each_pair's_order": {"agree": 0, "disagree": 0, "too_close_to_tell": 1}, "mean_difference": 4.5, "mean_absolute_difference_as_percent_of_the_mean_size": 0.8, "mean_absolute_difference_in_changes_between_members_as_percent_of_their_mean_size": null}, "PBEsol against r²SCAN": {"on_each_member's_sign": {"agree": 2, "disagree": 0}, "on_each_pair's_order": {"agree": 0, "disagree": 0, "too_close_to_tell": 1}, "mean_difference": -31.5, "mean_absolute_difference_as_percent_of_the_mean_size": 5.6, "mean_absolute_difference_in_changes_between_members_as_percent_of_their_mean_size": null}, "RPBE against r²SCAN": {"on_each_member's_sign": {"agree": 2, "disagree": 0}, "on_each_pair's_order": {"agree": 0, "disagree": 0, "too_close_to_tell": 1}, "mean_difference": -23.5, "mean_absolute_difference_as_percent_of_the_mean_size": 4.2, "mean_absolute_difference_in_changes_between_members_as_percent_of_their_mean_size": null}}}]}